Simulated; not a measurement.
{"property": "segregation of a dopant, solute or vacancy to a planar fault", "host": "InAs", "host_structure": "zinc-blende", "fault": "antiphase boundary on (1 1 0)", "guest": "Sn on a site of As, at a charge of −1", "series": ["Guests on sites of As at the antiphase boundary on (1 1 0) in zinc-blende InAs"], "definition": "A segregation energy is that of the cell with the guest at a site, less that with it at the reference, 7.6 Å from the fault's middle. A negative one means that the fault binds the guest. The two elements change places across the boundary, so that as built like atoms bond, as many of each. As the clean fault relaxed, its two sides moved 0.6 Å sideways from the ideal structure's. The cell has a uniform background of opposite charge, and no free carriers. The record is for this charge alone, which needn't be the stable one.", "method": "r²SCAN, with plane waves and PAW, in a fixed periodic cell of 128 sites, in which the faults lie 17 Å apart and the guest 10.6 Å from its images. The learned potential PET-MAD, which knows no charge, relaxed 16 starts, with the guest or its neighbours pushed off each site. r²SCAN relaxed every atom, from each ideal site, shaken and without symmetry. The plane waves faded out smoothly about a cutoff of 390 eV, with Gaussian smearing of 0.01 eV, and energies are taken to zero width. The k-mesh was 2×2×1, shifted off Γ. The DFT code's search for lower electronic states ran on each final structure, and included magnetic ones. HSE06 and PBEsol repeated the main sites as single points on r²SCAN's structures, at 300 and 300 eV. The structures were scaled by 0.996 for PBEsol, which brings the pure host to that functional's own volume. There is no spin–orbit coupling, and no vibration or temperature. Neighbours are listed out to 3.23 Å, or to 1.22 times the nearest one's distance if that is more.", "known_errors": "No segregation energy has been checked against a measurement. Wider or longer cells moved ten guests' energies by 0.003 eV (3%) on average, and at most by 0.019. A search with about three times the starts, and harder shakes, changed one of 32 cases drawn at random by over 0.01 eV: an interstitial H, by 0.08. None of those guests had a lone pair.", "doubts": ["Some of these results are doubtful; see the notes after them."], "segregation_energy_on_the_site_nearest_the_fault's_middle_eV": {"r2SCAN": -0.561, "HSE06": -0.544, "PBEsol": -0.475}, "agreement": "The methods agree on the sign. They span 0.086, or 16% of their mean size.", "sites": [{"height_ang": -1.09, "segregation_energy_eV": {"r2SCAN": -0.561, "HSE06": -0.544, "PBEsol": -0.475}, "r2SCAN": {"without_the_guest": {"neighbours_ang": "1 As at 2.455, 2 In at 2.674, 1 In at 2.696", "bader_charge_e": -0.57}, "neighbours_ang": "1 As at 2.620, 2 In at 2.748, 1 In at 2.765", "move_off_the_site_ang": 0.04, "bader_charge_e": -0.01, "gap_on_a_mesh_that_misses_the_band_edges_eV": 0.99}}, {"height_ang": -3.3, "segregation_energy_eV": {"r2SCAN": 0.059, "HSE06": 0.063, "PBEsol": 0.047}, "r2SCAN": {"without_the_guest": {"neighbours_ang": "1 In at 2.636, 3 In at 2.642", "bader_charge_e": -0.85}, "neighbours_ang": "2 In at 2.721, 2 In at 2.724", "move_off_the_site_ang": 0.02, "bader_charge_e": -0.3, "gap_on_a_mesh_that_misses_the_band_edges_eV": 1.04}}, {"height_ang": -5.38, "segregation_energy_eV": {"r2SCAN": -0.06}, "r2SCAN": {"without_the_guest": {"neighbours_ang": "2 In at 2.645, 1 In at 2.651, 1 In at 2.658", "bader_charge_e": -0.84}, "neighbours_ang": "2 In at 2.721, 2 In at 2.736", "move_off_the_site_ang": 0.04, "bader_charge_e": -0.28, "gap_on_a_mesh_that_misses_the_band_edges_eV": 1.13}}, {"height_ang": -7.61, "role": "the reference", "stands_at_eV": 0.0, "r2SCAN": {"without_the_guest": {"neighbours_ang": "1 In at 2.640, 3 In at 2.647", "bader_charge_e": -0.84}, "neighbours_ang": "3 In at 2.721, 1 In at 2.726", "move_off_the_site_ang": 0.02, "bader_charge_e": -0.29, "gap_on_a_mesh_that_misses_the_band_edges_eV": 1.21}}], "clean_fault_r2SCAN": {"energy_mJ_per_m2": 436, "expansion_along_the_normal_ang": 0.04, "volume_for_each_site_ang3": 28.57}, "perfect_crystal_r2SCAN": {"space_group": "F-43m (216)", "unstrained_cell_to_which_the_indices_refer": {"a_ang": 6.109, "b_ang": 6.109, "c_ang": 6.109, "alpha": 90.0, "beta": 90.0, "gamma": 90.0}, "bulk_modulus_at_fixed_shape_and_sites_GPa": 57, "unstrained_gap_eV": 0.09}, "structures_r2SCAN": {"about": "The atoms are those nearest the guest, in Å from it, with z along the fault's normal.", "cell_ang": [[8.64, -6.109, 0.0], [8.64, 6.109, 0.0], [0.0, 0.0, 34.639]], "at_a_height_of_-1.09_ang": ["Sn 0.000 0.000 0.000", "As -0.001 1.218 2.320", "In -2.233 -1.600 -0.015", "In 2.233 -1.600 -0.014", "In -0.001 1.703 -2.178", "In 2.147 2.730 2.134", "In -2.150 2.730 2.134", "As 2.185 -2.970 -2.276", "As -2.187 -2.970 -2.277", "As -0.001 0.132 -4.348", "In 0.000 -0.484 4.334", "As 4.366 -0.005 -0.030", "As -4.367 -0.006 -0.030", "As 2.169 3.214 -2.278", "As -2.171 3.214 -2.278", "In -2.214 -3.412 2.062", "In 2.212 -3.413 2.062"], "at_the_reference": ["Sn 0.000 0.000 0.000", "In -2.217 -1.573 0.091", "In 2.217 -1.574 0.092", "In -0.005 1.590 2.211", "In -0.001 1.575 -2.225", "As 2.194 -3.088 -2.096", "As 2.166 3.095 -2.114", "As -2.169 3.094 -2.113", "As -2.196 -3.089 -2.096", "As 4.350 -0.009 0.013", "As -4.352 -0.009 0.013", "As -0.003 0.045 4.367", "As -0.001 0.012 -4.378", "As 2.168 3.096 2.284", "As 2.191 -3.092 2.277", "As -2.176 3.098 2.284", "As -2.197 -3.091 2.276"]}, "notes_on_the_results": {"doubts": ["The two farthest sites differ by 0.060 eV, or 11% of the largest energy near the fault, so the reference is that uncertain."]}, "run_times": ["r²SCAN relaxation of the perfect crystal, in the DFT code (2 atoms): 10 s on 8 vCPUs (AMD EPYC).", "a search of a boundary's structures on the learned potential PET-MAD (32 atoms): 30 s on 16 vCPUs (AMD EPYC).", "r²SCAN relaxation of a fault, with single points of it and of the perfect crystal, in the DFT code (32 atoms): 606 s on 16 vCPUs (AMD EPYC 9755).", "a search of a guest's sites and forms on the learned potential PET-MAD (128 atoms): 86 s on 16 vCPUs (AMD EPYC).", "r²SCAN runs of the wide cell without a guest, in the DFT code, 2 runs (128 atoms): 97 to 507 s each on 16 vCPUs (Intel Xeon).", "r²SCAN relaxation and single point of a guest at one site, in the DFT code, 4 runs (128 atoms): 236 to 875 s each on 16 vCPUs (AMD EPYC, Intel Xeon).", "HSE06 single points on r²SCAN's structures, in the DFT code (128 atoms): 1,426 s on 32 vCPUs (Intel Xeon).", "PBEsol search for the perfect crystal's volume, in the DFT code (2 atoms): 4 s on 8 vCPUs (AMD EPYC).", "PBEsol single points on r²SCAN's structures, in the DFT code, 3 runs (128 atoms): 134 to 313 s each on 16 vCPUs (AMD EPYC, AMD EPYC 9755, Intel Xeon Platinum 8488C)."]}